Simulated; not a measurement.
{"property": "local vibrational modes of a defect", "host": "Hf₀.₅Zr₀.₅O₂ in hafnia's polar orthorhombic form, with Hf and Zr in alternate (001) planes", "formula": "HfZrO4", "defect": "N on a site of O paired with Y on a site of Hf", "symbol": "N_O–Y_Hf", "charge": "+2", "space_group_of_the_host": "Pc", "series": ["Local modes of N on a site of O paired with another defect, in Hf₀.₅Zr₀.₅O₂ in hafnia's polar orthorhombic form, with Hf and Zr in alternate (001) planes", "Local modes of N_O–Y_Hf in Hf₀.₅Zr₀.₅O₂ in hafnia's polar orthorhombic form, with Hf and Zr in alternate (001) planes, by charge", "Local modes of N_O–Y_Hf(+2) across hosts"], "method": "Every value is calculated by DFT, and not measured, in the plane-wave PAW program VASP 6.6.1, and is in the meta-GGA r²SCAN unless it's under another method's name. The cell has 96 sites, on the lattice of r²SCAN in our DFT code, with one mean-value k-point, a cutoff of 500 eV and the PAW files Hf_sv_GW, N_GW_new, O_GW_new, Y_sv and Zr_sv_GW. Its charge has a uniform background, and its forces no correction for that. Each run began with a rough one in PBEsol, from neutral atoms, whose mismatch in charge can set off a BRMIX warning there. The form and spin that it starts from were the lowest at this charge in HSE06, in a search of many sites, shapes and spins in our DFT code, on an earlier build, in which this charge is stable for some Fermi levels. That leaves out states whose carrier spreads into the host's bands. Such a search misses a lower form in about 4% of cases. r²SCAN relaxed that start, and moved the light atom (N#1) by ±0.02 Å along three axes. The other force constants began as the perfect supercell's in r²SCAN, with guessed springs for new bonds. Those that a local mode needs were then calculated, by further moves along it, until at least 95% of it lay along calculated moves. That analysis is by our own code. To compare methods, the screened hybrid HSE06 and the GGAs PBEsol and RPBE were each set to relax the defect in that cell, and to move it there along the highest of those modes, up to three (only the highest of a degenerate set), allowing for a small change in their shape. All keep that one lattice. Each method's own would change its values. There is no dispersion term, spin–orbit coupling, temperature or zero-point expansion of the lattice.", "lab_check": "For modes of heavier atoms, r²SCAN passed a check against 45 measured lines in semiconductors, with none in an oxide. It found no mode for one. Its harmonic values of the rest were 2.0% off on average and 9% at worst, and its changes between defects in one host were 8% off, with the right sign in 269 of the 270 that were over 3%. HSE06 was about 2% off, and PBEsol and RPBE 3 to 4% too low. Over both H and heavier atoms, 45 isotope shifts were 4.6% off. Most of the measured lines were read in abstracts, reviews and tables, and no mode in a gap of the host's bands was among them.", "known_error": "In 95 defects in oxides, nitrides and other crystals with wide gaps, a cell of about twice this size changed local modes by 0.5% on average and 2.6% at most, but for one that relaxed otherwise. A 2×2×2 k-mesh changed those of about 120 defects by 0.2% on average and 3% at most. Harder PAW files at 950 eV changed 115 defects' modes by 0.5% on average and 7% at most. Moving every atom changed three defects' by at most 0.2%. A mode near a band's edge can count as local in one cell and not in another, and one can be missed if it's weakly localised, above all in a gap, or if it lies mostly on a displaced neighbour. Under 1,000 cm⁻¹ HSE06's values, which come from its forces, are now and then rough. ", "definitions": "A local mode here lies outside the perfect crystal's phonon bands (over 1% above their top, or in a gap and 2.5% clear of them), and has at least 30% of its kinetic energy on the light atoms and their neighbours. The defect's other atoms may have modes of their own, which are given apart, and only where they were calculated and lie over 2% above the bands. The point group is that of the atoms within about 3 Å of the defect, to 0.05 Å. Modes that it makes degenerate are given as one, at their mean, since the cell's shape and its k-points can split them, and can lower the point group too. Wavenumbers are harmonic unless they're called anharmonic, and are for each element's commonest isotope. Whether a mode shows in infrared absorption or Raman scattering isn't calculated. A light atom's force constants and own wavenumbers are with every other atom held, along its three principal axes, and aren't lines of a spectrum. Its quartiles are those of the wavenumbers among which its kinetic energy along that axis is shared once all atoms move. Inside the host's bands these are rough, since they rest mostly on the perfect crystal's force constants, and are no sharp lines. A small v is a vacancy.", "structure_in_r²SCAN": {"shape": "One N lies between the sites, with 2 O at 1.46 to 1.47 Å and 2 Zr at 2.12 to 2.28 Å. One Y lies on a 7-fold site of Hf, with 7 O at 2.14 to 3.00 Å. A 3-fold site of O is empty, 1.24 Å from the N and 2.22 Å from the Y. Those two atoms are 3.39 Å apart.", "point_group": "C1", "atoms_Å": {"N#1": "0.000 0.000 0.000", "O#2": "0.369 -0.264 1.387", "O#3": "1.294 0.245 -0.658", "Zr#4": "1.083 -1.811 -0.135", "Zr#5": "-1.755 1.460 -0.053", "Y#6": "-1.448 -1.432 -2.704"}, "largest_force_left_eV/Å": 0.006}, "electrons_in_r²SCAN": {"net_spin_μB": 0, "least_gap_within_one_spin_at_the_k_point_eV": 4.02, "energies_of_other_net_spins_above_it_unrelaxed_eV": {"2 μB": 3.8}}, "top_of_the_host's_phonon_bands_in_r²SCAN": "784 cm⁻¹, from the force constants of a perfect cell of 144 sites. Those lack the long-range field of the longest longitudinal optical waves, which may lie higher, or in a gap. Without that field a gap among the optical bands can also close, and a mode in it then isn't listed.", "local_modes": [{"r²SCAN_wavenumber_cm⁻¹": 939, "degeneracy": 1, "lies": "20% above the host's phonon bands", "shares_of_its_kinetic_energy": {"N#1": 0.65, "O#2": 0.2, "O#3": 0.13}, "moves_for_a_longest_of_1": {"N#1": "-0.90 0.24 -0.37", "O#2": "0.28 0.04 0.43", "O#3": "0.41 0.09 -0.05"}, "changes_of_bonds_with_those_moves": {"N#1–O#2": 1.1, "N#1–O#3": 0.98, "N#1–Zr#4": 0.67, "N#1–Zr#5": -0.88}, "isotopes_in_r²SCAN": [{"change": "¹⁵N in place of ¹⁴N at N#1", "wavenumber_cm⁻¹": 919, "shift_cm⁻¹": -20.3}], "by_method_cm⁻¹": {"r²SCAN": 939, "HSE06": 999, "PBEsol": 938, "RPBE": 914}, "methods'_range_as_%_of_their_mean": 9.0}], "light_atoms_in_r²SCAN": [{"atom": "N#1", "neighbours_Å": {"O#2": 1.46, "O#3": 1.472, "Zr#4": 2.115, "Zr#5": 2.284}, "principal_axes": [{"axis": "-0.87 0.41 -0.27", "force_constant_eV/Å²": 33.3, "own_wavenumber_cm⁻¹": 804, "quartiles_cm⁻¹": [640, 940, 940]}, {"axis": "0.19 0.79 0.59", "force_constant_eV/Å²": 17.3, "own_wavenumber_cm⁻¹": 580, "quartiles_cm⁻¹": [370, 640, 680]}, {"axis": "0.46 0.46 -0.76", "force_constant_eV/Å²": 15.1, "own_wavenumber_cm⁻¹": 541, "quartiles_cm⁻¹": [270, 630, 690]}]}], "bonds_by_method_Å": {"mean from N#1 to O#2 and O#3": {"r²SCAN": 1.466, "HSE06": 1.441, "PBEsol": 1.456, "RPBE": 1.475}}, "host_crystal": {"primitive_cell_Å": ["0.0000 5.0511 0.0000", "-0.0077 0.0000 5.0781", "5.2654 0.0000 -0.0080"], "supercell_matrices": {"96 sites": [[0, 0, 2], [1, 2, 0], [-2, 0, 1]]}}, "run_times": ["r²SCAN relaxation, force constants and local modes, in VASP, in the small cell (96 atoms): 6,508 s on 16 vCPUs (AMD EPYC).", "HSE06 relaxation and displacements, in VASP, in the small cell (96 atoms): 6,117 s on 32 vCPUs (AMD EPYC).", "PBEsol relaxation and displacements, in VASP, in the small cell (96 atoms): 1,001 s on 16 vCPUs (AMD EPYC).", "RPBE relaxation and displacements, in VASP, in the small cell (96 atoms): 940 s on 16 vCPUs (AMD EPYC).", "r²SCAN single point at another spin, in VASP, in the small cell (96 atoms): 321 s on 16 vCPUs (AMD EPYC)."]}